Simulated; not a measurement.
{"material": "I4/mcm Co₂B(101) on P4mm PbTiO₃(100)", "family": "metals on semiconductors and insulators", "design": {"substrate": "PbTiO3", "film": "Co2B", "fit": 1}, "method": "One abrupt interface between two stoichiometric slabs in vacuum, at 0 K, with the film strained to the substrate. Indices are on the axes of each space group's standard setting. Each crystal was relaxed beforehand in r²SCAN+rVV10 in VASP. The learned potential PET-MAD ranked its faces and endings, and with D3 chose the arrangement, and but for magnetic metals and some other magnets set the film's thinning and inner displacements and each slab's far face, which DFT holds as they are. r²SCAN+rVV10 in our DFT code (PAW, 480 eV, dipole correction) relaxed up to 6 Å on each side of the interface, and the same atoms of each slab alone, for up to three pairs of endings. The values are those of the pair with the highest work of separation less the cost of its two cuts, which is the potential's less what the bare slabs gain in DFT. Band edges are those of the unstrained bulk crystals in HSE06, plus any spin–orbit shift from r²SCAN in VASP, lined up by the atoms' potentials in each slab's middle, and followed to the interface along any field there.", "check_against_measurements": {"summary": "The barriers were compared with published measurements on 249 pairs, whatever face was measured and with a pair's two barriers related by its measured gap, and were 0.45 eV off for electrons and 0.53 for holes (root mean square), with the largest misses on wide gaps. Their differences between two substrates under one metal beat predicting none, though for electrons only narrowly without the gaps of over 5 eV, but those between two metals on one substrate didn't: they were 0.44 eV off against 0.38, though 70% of those measured at 0.2 eV or more had the right sign. The works were compared with those of 62 pairs, mostly from liquid drops on ceramics or glass and then raised by 28% (the median by which the solid metals' calculated surface energies exceed their liquids' measured surface tensions), and were 0.76 J/m² too high on average, most of all on nitrides, SiC and diamond, and their differences were worse than predicting none (1.04 against 0.54 J/m²). The dipole is unchecked. Where two metals' barriers were calculated to differ by 0.65 eV or more, the measured difference was typically a third of that, so a ranking of metals is the calculation's, and may not hold in real contacts. The 25 electron barriers that were calculated at 0.6 eV or less, with 1.5 eV or more for holes, were 0.5 eV too low on average. About a fifth of the library was added after this comparison: most of its magnets, ordered alloys and semimetals, every crystal of over 24 atoms, and those with Pr, Nd or a noble gas. Eleven electron barriers with those metals, seven of them Cr's, were then 0.77 eV off, or 0.43 without Cr on BN, which was 2.2 eV too low. Three more were stopped unfinished.", "properties": {"electron barrier": {"bar": "missed, with an error in a change of substrate of 0.63 eV, against a bar of 0.40 and 1.31 for predicting no change", "least_change_taken_as_resolved": "0.65 eV"}, "hole barrier": {"bar": "missed, with an error in a change of substrate of 0.80 eV, against a bar of 0.40 and 1.71 for predicting no change", "least_change_taken_as_resolved": "0.8 eV"}}, "failed": {"a barrier's change between two metals on one substrate": "an error of 0.44 eV, against a bar of 0.40 and 0.38 for predicting no change", "work of separation": "an error in a change of 1.04 J/m², against a bar of 0.45 and 0.54 for predicting no change"}}, "known_limit": "Against measurements of liquid metals on crystals with a gap, this method's works of separation did worse than predicting no change. They are those of ideal, clean faces, and can be many times the measured ones, above all on diamond, SiC and nitrides.", "warnings": ["Nothing tests whether the two crystals would react, or whether this interface could be grown. Other faces, endings or oxygen contents can give very different values."], "substrate": {"formula": "PbTiO3", "space_group": "P4mm", "lattice_lengths_A": [3.895, 3.895, 4.133], "face": "(100)", "cells_in_the_ending": 1, "outer_planes_before_relaxing": "TiO₂, PbO at 1.9 Å", "hse06_gap_eV": 2.86, "r2scan_rvv10_gap_without_spin_orbit_coupling_eV": 2.0, "spin_orbit_coupling_included": true, "bare_ionisation_energy_eV": 6.12, "bare_electron_affinity_eV": 3.27}, "film": {"formula": "Co2B", "space_group": "I4/mcm", "lattice_lengths_A": [4.914, 4.914, 4.244], "face": "(101)", "cells_in_the_ending": 1, "outer_planes_before_relaxing": "CoB, Co at 0.5 Å, CoB at 1.7 Å, Co at 2.1 Å", "note": "The lattice lengths are the unstrained crystal's, and the bare levels the strained film's.", "bare_work_function_eV": 4.56}, "fit": "3 cells of Co₂B(101) on 3 of PbTiO₃(100), with [1-1-1] along [001], in 48.3 Å² and 138 atoms; the film is strained by +3.9% and −2.9% in the plane and −0.6% along its normal", "values": {"electron_barrier_eV": 0.93, "hole_barrier_eV": 1.93, "work_of_separation_J_per_m2": 1.7, "shortest_distance_across_A": 1.91, "interface_dipole_eV": 0.36}, "standard_errors": {}, "definitions": {"electron_barrier_eV": "The substrate's conduction edge less the Fermi level.", "hole_barrier_eV": "The Fermi level less the substrate's valence edge.", "work_of_separation_J_per_m2": "The energy to part the interface into two relaxed slabs, with the film still strained.", "shortest_distance_across_A": "The shortest distance between an atom of the substrate and one of the film.", "interface_dipole_eV": "How far joining raises the film's levels against the substrate's, from where a common vacuum level puts them."}, "search": ["the learned potential PET-MAD, with D3's dispersion, relaxed 32 placings of 2 pairs of endings, and has a work of separation of 1.46 J/m² for this one", "PbTiO₃ ends, before relaxing and in one cell of its face, in TiO₂, PbO at 1.9 Å", "Co₂B ends, before relaxing and in one cell of its face, in CoB, Co at 0.5 Å, CoB at 1.7 Å, Co at 2.1 Å", "the potential has no spin, and was given Ni in place of Co", "in the search, ferromagnetic Co₂B kept its bulk's structure throughout"], "other_endings": ["in the same DFT with PbTiO₃ ending in PbO, TiO₂ at 1.9 Å, which ranks 0.55 J/m² behind: electron barrier 1.07 eV, hole barrier 1.79 eV, dipole +1.22 eV and work of separation 1.16 J/m² (its joined cell's furthest atom, of O, moved 0.43 Å)"], "bonding": "shortest distance across 1.91 Å (Co–O, the film's atom first); contacts within 1.17 times their covalent radii and 0.7 Å of both atoms' shortest: Co–O 10.4 per nm² at 1.91–2.12 Å, Co–Ti 6.2 per nm² at 2.55–2.73 Å, B–Ti 2.1 per nm² at 2.79 Å", "structure": {"cell_A": [[0.0, 4.133, 0.0], [-11.686, 0.0, 0.0], [0.0, 0.0, 43.2]], "symbols": "Pb O Ti O O Pb O Ti O O Pb O Ti O O Pb O Ti O O Pb O Ti O O Pb O Ti O O Pb O Ti O O Pb O Ti O O Pb O Ti O O Pb O Ti O O Pb O Ti O O Pb O Ti O O Pb O Ti O O Pb O Ti O O Pb O Ti O O Co B Co Co B Co Co B Co Co B Co Co B Co Co B Co Co B Co Co B Co Co B Co Co B Co Co B Co Co B Co Co B Co Co B Co Co B Co Co B Co Co B Co Co B Co Co B Co Co B Co Co B Co", "substrate_atoms": 75, "positions_from_the_learned_potential_A": [[-7.78, 3.96, 6.86], [-5.85, 2.58, 6.85], [-5.84, 2.21, 8.7], [-5.85, 0.44, 8.71], [-7.79, 2.58, 8.73], [-7.78, 4.12, 10.73], [-5.85, 2.56, 10.71], [-5.84, 2.23, 12.64], [-5.84, 0.44, 12.64], [-7.79, 2.54, 12.64], [-7.79, 0.02, 14.59], [-5.84, 2.54, 14.59], [-5.84, 2.23, 16.53], [-5.84, 0.44, 16.53], [-7.79, 2.54, 16.53], [-7.79, 0.02, 18.48], [-5.84, 2.54, 18.48], [-5.84, 2.23, 20.44], [-5.89, 0.45, 20.44], [-7.8, 2.58, 20.41], [-7.77, 0.04, 22.34], [-5.98, 2.48, 22.39], [-5.8, 2.15, 24.3], [-5.7, 0.37, 24.38], [-7.78, 2.29, 24.41], [-3.89, 3.96, 6.86], [-1.95, 2.58, 6.85], [-1.94, 2.21, 8.7], [-1.95, 0.44, 8.71], [-3.9, 2.58, 8.73], [-3.89, 4.12, 10.73], [-1.95, 2.56, 10.71], [-1.95, 2.23, 12.64], [-1.95, 0.44, 12.64], [-3.9, 2.54, 12.64], [-3.9, 0.02, 14.59], [-1.95, 2.54, 14.59], [-1.95, 2.23, 16.53], [-1.95, 0.44, 16.53], [-3.9, 2.54, 16.53], [-3.9, 0.02, 18.48], [-1.95, 2.54, 18.48], [-1.94, 2.23, 20.42], [-1.94, 0.46, 20.4], [-3.91, 2.52, 20.44], [-3.87, 0.07, 22.43], [-1.84, 2.55, 22.32], [-1.99, 2.2, 24.26], [-2.01, 0.44, 24.12], [-3.89, 2.47, 24.01], [-11.68, 3.96, 6.86], [-9.74, 2.58, 6.85], [-9.73, 2.21, 8.7], [-9.74, 0.44, 8.71], [-0.0, 2.58, 8.73], [-11.68, 4.12, 10.73], [-9.74, 2.56, 10.71], [-9.74, 2.23, 12.64], [-9.74, 0.44, 12.64], [0.0, 2.54, 12.64], [0.0, 0.02, 14.59], [-9.74, 2.54, 14.59], [-9.74, 2.23, 16.53], [-9.74, 0.44, 16.53], [0.0, 2.54, 16.53], [0.0, 0.02, 18.48], [-9.74, 2.54, 18.48], [-9.75, 2.23, 20.41], [-9.7, 0.46, 20.44], [-11.66, 2.54, 20.38], [-0.04, 0.07, 22.44], [-9.71, 2.53, 22.4], [-9.76, 2.24, 24.27], [-9.84, 0.47, 24.29], [-0.02, 2.65, 24.35], [-9.08, 3.44, 36.35], [-11.17, 3.64, 36.09], [-10.67, 1.55, 35.83], [-0.81, 2.79, 34.75], [-0.31, 0.69, 34.49], [-10.19, 3.65, 34.23], [-10.75, 1.66, 33.15], [-8.94, 0.49, 32.89], [-0.65, 3.9, 32.63], [-10.27, 3.76, 31.56], [-9.77, 1.67, 31.3], [-0.17, 1.87, 31.04], [-0.73, 4.01, 29.96], [-10.6, 2.84, 29.7], [-10.1, 0.74, 29.44], [-0.25, 1.99, 28.36], [-11.43, 4.02, 28.1], [-9.62, 2.85, 27.84], [-10.18, 0.86, 26.77], [-0.58, 1.06, 26.51], [-0.08, 3.1, 26.25], [-5.19, 2.06, 36.35], [-7.27, 2.27, 36.09], [-6.77, 0.17, 35.83], [-8.6, 1.41, 34.75], [-8.1, 3.44, 34.49], [-6.29, 2.27, 34.23], [-6.85, 0.28, 33.15], [-5.04, 3.24, 32.89], [-8.44, 2.52, 32.63], [-6.37, 2.39, 31.56], [-5.87, 0.29, 31.3], [-7.96, 0.49, 31.04], [-8.52, 2.64, 29.96], [-6.7, 1.46, 29.7], [-6.21, 3.5, 29.44], [-8.04, 0.61, 28.36], [-7.54, 2.64, 28.1], [-5.72, 1.47, 27.84], [-6.29, 3.61, 26.77], [-8.37, 3.82, 26.51], [-7.87, 1.72, 26.25], [-1.29, 0.68, 36.35], [-3.38, 0.89, 36.09], [-2.88, 2.92, 35.83], [-4.71, 0.03, 34.75], [-4.21, 2.07, 34.49], [-2.4, 0.9, 34.23], [-2.96, 3.04, 33.15], [-1.15, 1.87, 32.89], [-4.54, 1.14, 32.63], [-2.48, 1.01, 31.56], [-1.98, 3.04, 31.3], [-4.06, 3.25, 31.04], [-4.62, 1.26, 29.96], [-2.81, 0.09, 29.7], [-2.31, 2.12, 29.44], [-4.14, 3.36, 28.36], [-3.64, 1.26, 28.1], [-1.83, 0.09, 27.84], [-2.39, 2.23, 26.77], [-4.47, 2.44, 26.51], [-3.97, 0.34, 26.25]], "relaxed_positions_A": [[-7.78, 3.96, 6.86], [-5.85, 2.58, 6.85], [-5.84, 2.21, 8.7], [-5.85, 0.44, 8.71], [-7.79, 2.58, 8.73], [-7.78, 4.12, 10.73], [-5.85, 2.56, 10.71], [-5.84, 2.23, 12.64], [-5.84, 0.44, 12.64], [-7.79, 2.54, 12.64], [-7.79, 0.02, 14.59], [-5.84, 2.54, 14.59], [-5.84, 2.23, 16.53], [-5.84, 0.44, 16.53], [-7.79, 2.54, 16.53], [-7.79, 0.02, 18.48], [-5.84, 2.54, 18.48], [-5.88, 2.21, 20.43], [-5.91, 0.43, 20.44], [-7.83, 2.56, 20.41], [-7.8, -0.01, 22.37], [-6.01, 2.47, 22.38], [-5.86, 2.12, 24.32], [-5.78, 0.27, 24.52], [-7.83, 2.28, 24.3], [-3.89, 3.96, 6.86], [-1.95, 2.58, 6.85], [-1.94, 2.21, 8.7], [-1.95, 0.44, 8.71], [-3.9, 2.58, 8.73], [-3.89, 4.12, 10.73], [-1.95, 2.56, 10.71], [-1.95, 2.23, 12.64], [-1.95, 0.44, 12.64], [-3.9, 2.54, 12.64], [-3.9, 0.02, 14.59], [-1.95, 2.54, 14.59], [-1.95, 2.23, 16.53], [-1.95, 0.44, 16.53], [-3.9, 2.54, 16.53], [-3.9, 0.02, 18.48], [-1.95, 2.54, 18.48], [-1.96, 2.22, 20.43], [-1.97, 0.44, 20.42], [-3.93, 2.51, 20.44], [-3.94, 0.0, 22.37], [-1.9, 2.52, 22.36], [-2.14, 2.17, 24.29], [-2.32, 0.35, 24.38], [-3.99, 2.36, 23.95], [-11.68, 3.96, 6.86], [-9.74, 2.58, 6.85], [-9.73, 2.21, 8.7], [-9.74, 0.44, 8.71], [-0.0, 2.58, 8.73], [-11.68, 4.12, 10.73], [-9.74, 2.56, 10.71], [-9.74, 2.23, 12.64], [-9.74, 0.44, 12.64], [0.0, 2.54, 12.64], [0.0, 0.02, 14.59], [-9.74, 2.54, 14.59], [-9.74, 2.23, 16.53], [-9.74, 0.44, 16.53], [0.0, 2.54, 16.53], [0.0, 0.02, 18.48], [-9.74, 2.54, 18.48], [-9.76, 2.23, 20.42], [-9.75, 0.46, 20.46], [-11.69, 2.56, 20.41], [-0.06, 0.02, 22.41], [-9.78, 2.57, 22.4], [-9.81, 2.3, 24.31], [-9.92, 0.5, 24.42], [-0.11, 2.62, 24.31], [-8.98, 3.5, 36.27], [-11.06, 3.7, 36.01], [-10.56, 1.61, 35.74], [-0.71, 2.85, 34.67], [-0.21, 0.75, 34.41], [-10.08, 3.71, 34.15], [-10.64, 1.72, 33.07], [-8.83, 0.55, 32.81], [-0.54, 3.96, 32.55], [-10.16, 3.82, 31.48], [-9.66, 1.72, 31.22], [-0.06, 1.93, 30.95], [-0.59, 4.05, 29.9], [-10.44, 2.88, 29.65], [-10.0, 0.79, 29.34], [-0.12, 2.05, 28.33], [-11.32, 4.09, 27.91], [-9.54, 2.88, 27.7], [-10.04, 0.8, 26.5], [-0.46, 1.05, 26.62], [-0.12, 3.07, 26.17], [-5.08, 2.12, 36.27], [-7.16, 2.33, 36.01], [-6.67, 0.23, 35.74], [-8.5, 1.47, 34.67], [-8.0, 3.5, 34.41], [-6.18, 2.33, 34.15], [-6.75, 0.34, 33.07], [-4.93, 3.3, 32.81], [-8.33, 2.58, 32.55], [-6.27, 2.45, 31.48], [-5.77, 0.35, 31.22], [-7.85, 0.55, 30.95], [-8.4, 2.68, 29.86], [-6.57, 1.54, 29.62], [-6.13, 3.6, 29.34], [-7.93, 0.71, 28.29], [-7.43, 2.79, 27.93], [-5.65, 1.63, 27.69], [-6.05, 3.76, 26.49], [-8.2, 3.9, 26.59], [-7.77, 1.88, 26.19], [-1.19, 0.74, 36.27], [-3.27, 0.95, 36.01], [-2.77, 2.98, 35.74], [-4.6, 0.09, 34.67], [-4.1, 2.13, 34.41], [-2.29, 0.96, 34.15], [-2.85, 3.1, 33.07], [-1.04, 1.93, 32.81], [-4.43, 1.2, 32.55], [-2.37, 1.07, 31.48], [-1.87, 3.1, 31.22], [-3.95, 3.31, 30.95], [-4.52, 1.3, 29.85], [-2.69, 0.14, 29.66], [-2.22, 2.19, 29.38], [-4.05, 3.45, 28.29], [-3.59, 1.31, 27.95], [-1.73, 0.16, 27.83], [-2.23, 2.28, 26.84], [-4.22, 2.44, 26.56], [-3.59, 0.28, 26.08]], "largest_force_eV_per_A": 0.076}, "run_times": ["structure search with the learned potential PET-MAD and D3 (138 atoms): 221 s on 16 vCPUs (AMD EPYC).", "r²SCAN+rVV10 potentials and edges of a bulk crystal in our DFT code (5 atoms): 4 s on 16 vCPUs (AMD EPYC).", "HSE06 band edges of a bulk crystal in our DFT code (5 atoms): 10 s on 16 vCPUs (AMD EPYC).", "r²SCAN+rVV10 relaxation of a slab in our DFT code, 6 runs (63 to 138 atoms): 33 to 3,102 s each on 16 vCPUs (AMD EPYC, Intel Xeon).", "r²SCAN+rVV10 single point of a slab in our DFT code, 2 runs (138 atoms): 488 to 721 s each on 60 vCPUs (AMD EPYC, Intel Xeon).", "r²SCAN+rVV10 single point of a slab in our DFT code, 3 runs (63 to 75 atoms): 58 to 443 s each on 16 vCPUs (AMD EPYC)."]}